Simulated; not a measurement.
{"series": "Reactions with SiH(CH3)3 in the gas: exchange of ligands, by its Si–H, at a precursor's Cl", "what_changes": "the precursor, which may be a fragment of one or the product of its earlier exchanges, and may never have been made", "about": "These values are gathered from the members' own records, and the series may have further members that aren't given here. A pair of members is compared in the methods that have both. The methods disagree on it if two put it in opposite orders, each by more than any stated margin, and it's otherwise too close to tell if one is within that margin. Signs are counted likewise. A percentage is null where the mean size is within the margin. Agreement between methods doesn't show that they're right.", "quantities": [{"quantity": "the reaction's enthalpy at 298 K, in kJ/mol", "methods_and_checks": ["Single points in def2-TZVPD in PySCF, on ωB97X-D3(BJ) structures (or in a few cases ωB97X-V's) that the learned potential OrbMol-v2 proposed, with harmonic thermal terms. Each is one reaction of free molecules in the gas, which was listed by rule, and the pair may react faster in another way. Against measurements on small molecules, ωB97M-V missed three of our five marks. Its reaction enthalpies are off by 7 kJ/mol on average (8%) in 27 cases with no transition metal, which passed, and by 20 (24%) in 14 with one, which missed. Its 16 rates of abstraction are off threefold on average, which passed. Its 12 other rates are off twentyfold, and their changes between like cases by 106%, which missed. The worst are its only two of transition metals: Ti(NMe2)4 with NH3 is ten million times too slow, for no known reason, and Fe(CO)4 with H2, which changes spin, 20,000 times too fast. Its 20 activation energies are off by 7 kJ/mol (42%), which missed. In that order CCSD(T), which lacks that Ti case, is off by 6%, 16%, elevenfold, eightfold and 21%. Four more cases have no calculated rate. Nearly all the rates are of silanes and germanes, and none is of Mo, W, Ru, Rh or Ir, nor of an exchange between centres, a silylation, an addition to an oxo or a transfer of O."], "members": [{"member": "Al(CH3)2Cl + SiH(CH3)3 → AlH(CH3)2 + SiCl(CH3)3", "ωB97M-V": 56.5, "PW6B95-D3(BJ)": 58.9, "PBE0-D3(BJ)": 57.5, "r²SCAN-D4": 60.0}, {"member": "AlCl3 + SiH(CH3)3 → AlHCl2 + SiCl(CH3)3", "ωB97M-V": 28.4, "PW6B95-D3(BJ)": 31.0, "PBE0-D3(BJ)": 29.6, "r²SCAN-D4": 33.0}, {"member": "BCl3 + SiH(CH3)3 → BHCl2 + SiCl(CH3)3", "ωB97M-V": -42.3, "PW6B95-D3(BJ)": -40.3, "PBE0-D3(BJ)": -39.2, "r²SCAN-D4": -39.0}, {"member": "Co(tmeda)Cl2 + SiH(CH3)3 → CoH(tmeda)Cl + SiCl(CH3)3 (tmeda is tetramethylethylenediamine, C6H16N2) (Co(tmeda)Cl2 as a quartet) (CoH(tmeda)Cl as a quartet)", "ωB97M-V": 64.9, "PW6B95-D3(BJ)": 71.2, "PBE0-D3(BJ)": 67.6, "r²SCAN-D4": 63.6}, {"member": "CoCl2 + SiH(CH3)3 → CoHCl + SiCl(CH3)3 (CoCl2 as a quartet) (CoHCl as a quartet)", "ωB97M-V": 40.1, "PW6B95-D3(BJ)": 43.8, "PBE0-D3(BJ)": 38.7, "r²SCAN-D4": 51.2}, {"member": "CrO2Cl2 + SiH(CH3)3 → CrH(O)2Cl + SiCl(CH3)3", "note": "Its own record has doubts.", "ωB97M-V": -42.5, "PW6B95-D3(BJ)": -24.1, "PBE0-D3(BJ)": -23.7, "r²SCAN-D4": -6.5}, {"member": "CuCl + SiH(CH3)3 → CuH + SiCl(CH3)3", "note": "Its own record has doubts.", "ωB97M-V": 4.4, "PW6B95-D3(BJ)": 5.6, "PBE0-D3(BJ)": 2.9, "r²SCAN-D4": -4.9}, {"member": "GeCl4 + SiH(CH3)3 → GeHCl3 + SiCl(CH3)3", "ωB97M-V": -57.0, "PW6B95-D3(BJ)": -54.7, "PBE0-D3(BJ)": -55.7, "r²SCAN-D4": -55.7}, {"member": "HfCl4 + SiH(CH3)3 → HfHCl3 + SiCl(CH3)3", "ωB97M-V": 79.0, "PW6B95-D3(BJ)": 86.2, "PBE0-D3(BJ)": 84.5, "r²SCAN-D4": 88.6}, {"member": "InCl3 + SiH(CH3)3 → InHCl2 + SiCl(CH3)3", "ωB97M-V": -29.9, "PW6B95-D3(BJ)": -24.7, "PBE0-D3(BJ)": -27.6, "r²SCAN-D4": -27.9}, {"member": "IrCl(CO)3 + SiH(CH3)3 → IrH(CO)3 + SiCl(CH3)3", "ωB97M-V": -47.4, "PW6B95-D3(BJ)": -43.6, "PBE0-D3(BJ)": -47.6, "r²SCAN-D4": -47.4}, {"member": "IrCl3 + SiH(CH3)3 → IrHCl2 + SiCl(CH3)3 (IrCl3 as a triplet) (IrHCl2 as a triplet)", "note": "Its own record has doubts.", "ωB97M-V": -145.6, "PBE0-D3(BJ)": -136.4, "r²SCAN-D4": -132.1}, {"member": "MoCl4 + SiH(CH3)3 → MoHCl3 + SiCl(CH3)3 (MoCl4 as a triplet) (MoHCl3 as a triplet)", "ωB97M-V": -17.8, "PW6B95-D3(BJ)": -3.7, "PBE0-D3(BJ)": -7.5, "r²SCAN-D4": -2.5}, {"member": "MoCl5 + SiH(CH3)3 → MoHCl4 + SiCl(CH3)3", "ωB97M-V": -70.1, "PW6B95-D3(BJ)": -52.8, "PBE0-D3(BJ)": -57.3, "r²SCAN-D4": -45.9}, {"member": "MoO2Cl2 + SiH(CH3)3 → MoH(O)2Cl + SiCl(CH3)3", "ωB97M-V": 4.4, "PW6B95-D3(BJ)": 16.5, "PBE0-D3(BJ)": 15.9, "r²SCAN-D4": 23.8}, {"member": "MoOCl3 + SiH(CH3)3 → MoH(O)Cl2 + SiCl(CH3)3", "ωB97M-V": -35.0, "PW6B95-D3(BJ)": -22.3, "PBE0-D3(BJ)": -24.9, "r²SCAN-D4": -17.9}, {"member": "MoOCl4 + SiH(CH3)3 → MoH(O)Cl3 + SiCl(CH3)3", "ωB97M-V": -75.8, "PW6B95-D3(BJ)": -58.1, "PBE0-D3(BJ)": -61.5, "r²SCAN-D4": -48.0}, {"member": "NbCl5 + SiH(CH3)3 → NbHCl4 + SiCl(CH3)3", "ωB97M-V": -22.3, "PW6B95-D3(BJ)": -8.3, "PBE0-D3(BJ)": -12.0, "r²SCAN-D4": -2.5}, {"member": "Ni(tmeda)Cl2 + SiH(CH3)3 → NiH(tmeda)Cl + SiCl(CH3)3 (tmeda is tetramethylethylenediamine, C6H16N2) (Ni(tmeda)Cl2 as a triplet) (NiH(tmeda)Cl as a triplet)", "note": "Its own record has doubts.", "ωB97M-V": 52.6, "PW6B95-D3(BJ)": 57.9, "PBE0-D3(BJ)": 54.6, "r²SCAN-D4": 51.1}, {"member": "NiCl2 + SiH(CH3)3 → NiHCl + SiCl(CH3)3 (NiCl2 as a triplet) (NiHCl as a triplet)", "note": "Its own record has doubts.", "ωB97M-V": 25.7, "PW6B95-D3(BJ)": 35.1, "PBE0-D3(BJ)": 30.5, "r²SCAN-D4": 42.7}, {"member": "PtCl2(CO)2 + SiH(CH3)3 → PtHCl(CO)2 + SiCl(CH3)3", "note": "Its own record has doubts.", "ωB97M-V": -97.7, "PW6B95-D3(BJ)": -88.6, "PBE0-D3(BJ)": -89.9, "r²SCAN-D4": -86.0}, {"member": "ReCl5 + SiH(CH3)3 → ReHCl4 + SiCl(CH3)3 (ReCl5 as a triplet) (ReHCl4 as a triplet)", "note": "Its own record has doubts.", "ωB97M-V": -61.3, "PW6B95-D3(BJ)": -48.4, "PBE0-D3(BJ)": -52.0, "r²SCAN-D4": -46.5}, {"member": "RhCl(CO)2 + SiH(CH3)3 → RhH(CO)2 + SiCl(CH3)3", "note": "Its own record has doubts.", "ωB97M-V": -35.4, "PW6B95-D3(BJ)": -29.8, "PBE0-D3(BJ)": -28.9, "r²SCAN-D4": -20.2}, {"member": "RhCl(PF3)2 + SiH(CH3)3 → RhH(PF3)2 + SiCl(CH3)3", "note": "Its own record has doubts.", "ωB97M-V": -25.0, "PW6B95-D3(BJ)": -17.4, "PBE0-D3(BJ)": -19.0, "r²SCAN-D4": -8.7}, {"member": "RhCl3 + SiH(CH3)3 → RhHCl2 + SiCl(CH3)3 (RhHCl2 as a triplet)", "note": "Its own record has doubts.", "ωB97M-V": -139.0, "PW6B95-D3(BJ)": -129.8, "PBE0-D3(BJ)": -140.4, "r²SCAN-D4": -138.1}, {"member": "RuCl4 + SiH(CH3)3 → RuHCl3 + SiCl(CH3)3", "note": "Its own record has doubts.", "ωB97M-V": -102.5, "PW6B95-D3(BJ)": -90.1, "PBE0-D3(BJ)": -94.7, "r²SCAN-D4": -86.0}, {"member": "ScCl3 + SiH(CH3)3 → ScHCl2 + SiCl(CH3)3", "ωB97M-V": 98.5, "PW6B95-D3(BJ)": 108.5, "PBE0-D3(BJ)": 106.9, "r²SCAN-D4": 112.9}, {"member": "SiCl4 + SiH(CH3)3 → SiHCl3 + SiCl(CH3)3", "ωB97M-V": -27.8, "PW6B95-D3(BJ)": -27.1, "PBE0-D3(BJ)": -27.8, "r²SCAN-D4": -27.2}, {"member": "SiHCl3 + SiH(CH3)3 → SiH2Cl2 + SiCl(CH3)3", "ωB97M-V": -21.1, "PW6B95-D3(BJ)": -20.0, "PBE0-D3(BJ)": -20.7, "r²SCAN-D4": -19.9}, {"member": "SnCl2 + SiH(CH3)3 → SnHCl + SiCl(CH3)3", "ωB97M-V": 30.7, "PW6B95-D3(BJ)": 38.9, "PBE0-D3(BJ)": 35.0, "r²SCAN-D4": 38.2}, {"member": "SnCl4 + SiH(CH3)3 → SnHCl3 + SiCl(CH3)3", "ωB97M-V": -48.3, "PW6B95-D3(BJ)": -44.1, "PBE0-D3(BJ)": -46.3, "r²SCAN-D4": -45.5}, {"member": "TaCl5 + SiH(CH3)3 → TaHCl4 + SiCl(CH3)3", "ωB97M-V": 0.4, "PW6B95-D3(BJ)": 10.1, "PBE0-D3(BJ)": 6.3, "r²SCAN-D4": 11.9}, {"member": "Ti(CH3)Cl3 + SiH(CH3)3 → TiH(CH3)Cl2 + SiCl(CH3)3", "ωB97M-V": 66.9, "PW6B95-D3(BJ)": 79.0, "PBE0-D3(BJ)": 78.3, "r²SCAN-D4": 86.4}, {"member": "TiCl4 + SiH(CH3)3 → TiHCl3 + SiCl(CH3)3", "ωB97M-V": 44.3, "PW6B95-D3(BJ)": 59.8, "PBE0-D3(BJ)": 59.7, "r²SCAN-D4": 70.4}, {"member": "VCl4 + SiH(CH3)3 → VHCl3 + SiCl(CH3)3", "ωB97M-V": 4.5, "PW6B95-D3(BJ)": 20.9, "PBE0-D3(BJ)": 20.2, "r²SCAN-D4": 33.1}, {"member": "VOCl3 + SiH(CH3)3 → VH(O)Cl2 + SiCl(CH3)3", "ωB97M-V": 3.3, "PW6B95-D3(BJ)": 20.4, "PBE0-D3(BJ)": 20.6, "r²SCAN-D4": 34.5}, {"member": "WCl5 + SiH(CH3)3 → WHCl4 + SiCl(CH3)3", "note": "Its own record has doubts.", "ωB97M-V": -37.0, "PW6B95-D3(BJ)": -25.0, "PBE0-D3(BJ)": -29.6, "r²SCAN-D4": -22.9}, {"member": "WCl6 + SiH(CH3)3 → WHCl5 + SiCl(CH3)3", "note": "Its own record has doubts.", "ωB97M-V": -48.8, "PW6B95-D3(BJ)": -26.4, "PBE0-D3(BJ)": -30.8, "r²SCAN-D4": -13.2}, {"member": "WO2Cl2 + SiH(CH3)3 → WH(O)2Cl + SiCl(CH3)3", "ωB97M-V": 6.5, "PW6B95-D3(BJ)": 16.6, "PBE0-D3(BJ)": 15.5, "r²SCAN-D4": 22.0}, {"member": "WOCl4 + SiH(CH3)3 → WH(O)Cl3 + SiCl(CH3)3", "ωB97M-V": -45.5, "PW6B95-D3(BJ)": -33.3, "PBE0-D3(BJ)": -36.8, "r²SCAN-D4": -29.0}, {"member": "YCl3 + SiH(CH3)3 → YHCl2 + SiCl(CH3)3", "ωB97M-V": 112.2, "PW6B95-D3(BJ)": 119.7, "PBE0-D3(BJ)": 117.3, "r²SCAN-D4": 121.0}, {"member": "ZnCl2 + SiH(CH3)3 → ZnHCl + SiCl(CH3)3", "ωB97M-V": -7.6, "PW6B95-D3(BJ)": -2.3, "PBE0-D3(BJ)": -4.2, "r²SCAN-D4": -7.1}, {"member": "ZrCl4 + SiH(CH3)3 → ZrHCl3 + SiCl(CH3)3", "ωB97M-V": 78.8, "PW6B95-D3(BJ)": 87.5, "PBE0-D3(BJ)": 86.0, "r²SCAN-D4": 90.6}], "agreement": {"margin": 4.0, "all methods": {"on_each_member's_sign": {"agree": 37, "disagree": 1, "too_close_to_tell": 5}, "on_each_pair's_order": {"agree": 801, "disagree": 29, "too_close_to_tell": 73}}, "PBE0-D3(BJ) against ωB97M-V": {"on_each_member's_sign": {"agree": 40, "disagree": 0, "too_close_to_tell": 3}, "on_each_pair's_order": {"agree": 843, "disagree": 5, "too_close_to_tell": 55}, "mean_difference": 6.83, "mean_absolute_difference_as_percent_of_the_mean_size": 14.5, "mean_absolute_difference_in_changes_between_members_as_percent_of_their_mean_size": 9.4}, "r²SCAN-D4 against ωB97M-V": {"on_each_member's_sign": {"agree": 38, "disagree": 1, "too_close_to_tell": 4}, "on_each_pair's_order": {"agree": 806, "disagree": 29, "too_close_to_tell": 68}, "mean_difference": 12.4, "mean_absolute_difference_as_percent_of_the_mean_size": 26.8, "mean_absolute_difference_in_changes_between_members_as_percent_of_their_mean_size": 17.8}, "PW6B95-D3(BJ) against ωB97M-V": {"on_each_member's_sign": {"agree": 38, "disagree": 0, "too_close_to_tell": 4}, "on_each_pair's_order": {"agree": 797, "disagree": 4, "too_close_to_tell": 60}, "mean_difference": 9.23, "mean_absolute_difference_as_percent_of_the_mean_size": 20.0, "mean_absolute_difference_in_changes_between_members_as_percent_of_their_mean_size": 9.8}}}, {"quantity": "the enthalpy of the fastest path's highest saddle over the free reactants at 298 K, in kJ/mol", "methods_and_checks": ["Single points in def2-TZVPD in PySCF, on ωB97X-D3(BJ) structures (or in a few cases ωB97X-V's) that the learned potential OrbMol-v2 proposed, with harmonic thermal terms. Each is one reaction of free molecules in the gas, which was listed by rule, and the pair may react faster in another way. Against measurements on small molecules, ωB97M-V missed three of our five marks. Its reaction enthalpies are off by 7 kJ/mol on average (8%) in 27 cases with no transition metal, which passed, and by 20 (24%) in 14 with one, which missed. Its 16 rates of abstraction are off threefold on average, which passed. Its 12 other rates are off twentyfold, and their changes between like cases by 106%, which missed. The worst are its only two of transition metals: Ti(NMe2)4 with NH3 is ten million times too slow, for no known reason, and Fe(CO)4 with H2, which changes spin, 20,000 times too fast. Its 20 activation energies are off by 7 kJ/mol (42%), which missed. In that order CCSD(T), which lacks that Ti case, is off by 6%, 16%, elevenfold, eightfold and 21%. Four more cases have no calculated rate. Nearly all the rates are of silanes and germanes, and none is of Mo, W, Ru, Rh or Ir, nor of an exchange between centres, a silylation, an addition to an oxo or a transfer of O."], "members": [{"member": "Al(CH3)2Cl + SiH(CH3)3 → AlH(CH3)2 + SiCl(CH3)3", "ωB97M-V": 64.8, "PW6B95-D3(BJ)": 58.6, "PBE0-D3(BJ)": 55.0, "r²SCAN-D4": 57.4}, {"member": "AlCl3 + SiH(CH3)3 → AlHCl2 + SiCl(CH3)3", "ωB97M-V": 38.1, "PW6B95-D3(BJ)": 32.5, "PBE0-D3(BJ)": 28.0, "r²SCAN-D4": 32.1}, {"member": "BCl3 + SiH(CH3)3 → BHCl2 + SiCl(CH3)3", "ωB97M-V": 57.1, "PW6B95-D3(BJ)": 55.3, "PBE0-D3(BJ)": 47.4, "r²SCAN-D4": 54.6}, {"member": "Co(tmeda)Cl2 + SiH(CH3)3 → CoH(tmeda)Cl + SiCl(CH3)3 (tmeda is tetramethylethylenediamine, C6H16N2) (Co(tmeda)Cl2 as a quartet) (CoH(tmeda)Cl as a quartet)", "ωB97M-V": 97.3, "PW6B95-D3(BJ)": 93.0, "PBE0-D3(BJ)": 93.5, "r²SCAN-D4": 92.6}, {"member": "CoCl2 + SiH(CH3)3 → CoHCl + SiCl(CH3)3 (CoCl2 as a quartet) (CoHCl as a quartet)", "ωB97M-V": 45.8, "PW6B95-D3(BJ)": 43.2, "PBE0-D3(BJ)": 36.7, "r²SCAN-D4": 33.1}, {"member": "CrO2Cl2 + SiH(CH3)3 → CrH(O)2Cl + SiCl(CH3)3", "note": "Its own record has doubts.", "ωB97M-V": 65.3, "PW6B95-D3(BJ)": 64.5, "PBE0-D3(BJ)": 61.6, "r²SCAN-D4": 70.7}, {"member": "CuCl + SiH(CH3)3 → CuH + SiCl(CH3)3", "note": "Its own record has doubts.", "ωB97M-V": -3.0, "PW6B95-D3(BJ)": -7.2, "PBE0-D3(BJ)": -15.8, "r²SCAN-D4": -58.7}, {"member": "GeCl4 + SiH(CH3)3 → GeHCl3 + SiCl(CH3)3", "ωB97M-V": 141.6, "PW6B95-D3(BJ)": 134.4, "PBE0-D3(BJ)": 129.8, "r²SCAN-D4": 131.0}, {"member": "HfCl4 + SiH(CH3)3 → HfHCl3 + SiCl(CH3)3", "ωB97M-V": 91.2, "PW6B95-D3(BJ)": 86.3, "PBE0-D3(BJ)": 84.2, "r²SCAN-D4": 91.7}, {"member": "InCl3 + SiH(CH3)3 → InHCl2 + SiCl(CH3)3", "ωB97M-V": 45.2, "PW6B95-D3(BJ)": 45.1, "PBE0-D3(BJ)": 39.8, "r²SCAN-D4": 39.7}, {"member": "IrCl(CO)3 + SiH(CH3)3 → IrH(CO)3 + SiCl(CH3)3", "ωB97M-V": 25.5, "PW6B95-D3(BJ)": 36.4, "PBE0-D3(BJ)": 24.2, "r²SCAN-D4": 24.5}, {"member": "IrCl3 + SiH(CH3)3 → IrHCl2 + SiCl(CH3)3 (IrCl3 as a triplet) (IrHCl2 as a triplet)", "note": "Its own record has doubts.", "ωB97M-V": -97.2, "PW6B95-D3(BJ)": -89.8, "PBE0-D3(BJ)": -99.3, "r²SCAN-D4": -97.4}, {"member": "MoCl4 + SiH(CH3)3 → MoHCl3 + SiCl(CH3)3 (MoCl4 as a triplet) (MoHCl3 as a triplet)", "ωB97M-V": 62.7, "PW6B95-D3(BJ)": 63.2, "PBE0-D3(BJ)": 56.7, "r²SCAN-D4": 66.5}, {"member": "MoCl5 + SiH(CH3)3 → MoHCl4 + SiCl(CH3)3", "ωB97M-V": 12.0, "PW6B95-D3(BJ)": 11.0, "PBE0-D3(BJ)": 8.3, "r²SCAN-D4": 19.2}, {"member": "MoO2Cl2 + SiH(CH3)3 → MoH(O)2Cl + SiCl(CH3)3", "ωB97M-V": 74.5, "PW6B95-D3(BJ)": 71.9, "PBE0-D3(BJ)": 67.8, "r²SCAN-D4": 75.6}, {"member": "MoOCl3 + SiH(CH3)3 → MoH(O)Cl2 + SiCl(CH3)3", "ωB97M-V": 15.6, "PW6B95-D3(BJ)": 16.7, "PBE0-D3(BJ)": 9.9, "r²SCAN-D4": 19.6}, {"member": "MoOCl4 + SiH(CH3)3 → MoH(O)Cl3 + SiCl(CH3)3", "ωB97M-V": 41.8, "PW6B95-D3(BJ)": 39.7, "PBE0-D3(BJ)": 40.4, "r²SCAN-D4": 50.7}, {"member": "NbCl5 + SiH(CH3)3 → NbHCl4 + SiCl(CH3)3", "ωB97M-V": 37.7, "PW6B95-D3(BJ)": 37.2, "PBE0-D3(BJ)": 35.5, "r²SCAN-D4": 46.0}, {"member": "Ni(tmeda)Cl2 + SiH(CH3)3 → NiH(tmeda)Cl + SiCl(CH3)3 (tmeda is tetramethylethylenediamine, C6H16N2) (Ni(tmeda)Cl2 as a triplet) (NiH(tmeda)Cl as a triplet)", "note": "Its own record has doubts.", "ωB97M-V": 81.1, "PW6B95-D3(BJ)": 75.2, "PBE0-D3(BJ)": 77.4, "r²SCAN-D4": 72.3}, {"member": "NiCl2 + SiH(CH3)3 → NiHCl + SiCl(CH3)3 (NiCl2 as a triplet) (NiHCl as a triplet)", "note": "Its own record has doubts.", "ωB97M-V": 30.9, "PW6B95-D3(BJ)": 29.5, "PBE0-D3(BJ)": 22.4, "r²SCAN-D4": 22.3}, {"member": "PtCl2(CO)2 + SiH(CH3)3 → PtHCl(CO)2 + SiCl(CH3)3", "note": "Its own record has doubts.", "ωB97M-V": 82.0, "PBE0-D3(BJ)": 82.8, "r²SCAN-D4": 88.6}, {"member": "ReCl5 + SiH(CH3)3 → ReHCl4 + SiCl(CH3)3 (ReCl5 as a triplet) (ReHCl4 as a triplet)", "note": "Its own record has doubts.", "ωB97M-V": 5.2, "PW6B95-D3(BJ)": 9.6, "PBE0-D3(BJ)": 7.7, "r²SCAN-D4": 13.0}, {"member": "RhCl(CO)2 + SiH(CH3)3 → RhH(CO)2 + SiCl(CH3)3", "note": "Its own record has doubts.", "ωB97M-V": -57.7, "PW6B95-D3(BJ)": -52.9, "PBE0-D3(BJ)": -54.7, "r²SCAN-D4": -54.4}, {"member": "RhCl(PF3)2 + SiH(CH3)3 → RhH(PF3)2 + SiCl(CH3)3", "note": "Its own record has doubts.", "ωB97M-V": -67.1, "PW6B95-D3(BJ)": -64.2, "PBE0-D3(BJ)": -68.4, "r²SCAN-D4": -65.6}, {"member": "RhCl3 + SiH(CH3)3 → RhHCl2 + SiCl(CH3)3 (RhHCl2 as a triplet)", "note": "Its own record has doubts.", "ωB97M-V": -130.4, "PW6B95-D3(BJ)": -126.9, "PBE0-D3(BJ)": -137.0, "r²SCAN-D4": -141.3}, {"member": "RuCl4 + SiH(CH3)3 → RuHCl3 + SiCl(CH3)3", "note": "Its own record has doubts.", "ωB97M-V": 24.1, "PW6B95-D3(BJ)": 25.9, "PBE0-D3(BJ)": 18.7, "r²SCAN-D4": 28.6}, {"member": "SiCl4 + SiH(CH3)3 → SiHCl3 + SiCl(CH3)3", "ωB97M-V": 164.7, "PW6B95-D3(BJ)": 156.0, "PBE0-D3(BJ)": 152.4, "r²SCAN-D4": 158.1}, {"member": "SiHCl3 + SiH(CH3)3 → SiH2Cl2 + SiCl(CH3)3", "ωB97M-V": 153.4, "PW6B95-D3(BJ)": 144.6, "PBE0-D3(BJ)": 141.9, "r²SCAN-D4": 147.2}, {"member": "SnCl2 + SiH(CH3)3 → SnHCl + SiCl(CH3)3", "ωB97M-V": 60.2, "PW6B95-D3(BJ)": 56.8, "PBE0-D3(BJ)": 49.9, "r²SCAN-D4": 51.2}, {"member": "SnCl4 + SiH(CH3)3 → SnHCl3 + SiCl(CH3)3", "ωB97M-V": 108.2, "PW6B95-D3(BJ)": 101.4, "PBE0-D3(BJ)": 97.5, "r²SCAN-D4": 97.8}, {"member": "TaCl5 + SiH(CH3)3 → TaHCl4 + SiCl(CH3)3", "ωB97M-V": 43.2, "PW6B95-D3(BJ)": 42.1, "PBE0-D3(BJ)": 40.7, "r²SCAN-D4": 49.2}, {"member": "Ti(CH3)Cl3 + SiH(CH3)3 → TiH(CH3)Cl2 + SiCl(CH3)3", "ωB97M-V": 96.9, "PW6B95-D3(BJ)": 91.8, "PBE0-D3(BJ)": 87.2, "r²SCAN-D4": 96.3}, {"member": "TiCl4 + SiH(CH3)3 → TiHCl3 + SiCl(CH3)3", "ωB97M-V": 97.6, "PW6B95-D3(BJ)": 92.8, "PBE0-D3(BJ)": 88.6, "r²SCAN-D4": 96.8}, {"member": "VCl4 + SiH(CH3)3 → VHCl3 + SiCl(CH3)3", "ωB97M-V": 72.2, "PW6B95-D3(BJ)": 68.5, "PBE0-D3(BJ)": 65.9, "r²SCAN-D4": 74.1}, {"member": "VOCl3 + SiH(CH3)3 → VH(O)Cl2 + SiCl(CH3)3", "ωB97M-V": 69.1, "PW6B95-D3(BJ)": 67.0, "PBE0-D3(BJ)": 62.8, "r²SCAN-D4": 71.1}, {"member": "WCl5 + SiH(CH3)3 → WHCl4 + SiCl(CH3)3", "note": "Its own record has doubts.", "ωB97M-V": 18.7, "PW6B95-D3(BJ)": 18.4, "PBE0-D3(BJ)": 16.6, "r²SCAN-D4": 27.8}, {"member": "WCl6 + SiH(CH3)3 → WHCl5 + SiCl(CH3)3", "note": "Its own record has doubts.", "ωB97M-V": 42.4, "PW6B95-D3(BJ)": 48.9, "PBE0-D3(BJ)": 49.9, "r²SCAN-D4": 67.5}, {"member": "WO2Cl2 + SiH(CH3)3 → WH(O)2Cl + SiCl(CH3)3", "ωB97M-V": 70.8, "PW6B95-D3(BJ)": 68.2, "PBE0-D3(BJ)": 64.5, "r²SCAN-D4": 72.0}, {"member": "WOCl4 + SiH(CH3)3 → WH(O)Cl3 + SiCl(CH3)3", "ωB97M-V": 45.6, "PW6B95-D3(BJ)": 43.3, "PBE0-D3(BJ)": 44.2, "r²SCAN-D4": 54.0}, {"member": "ZnCl2 + SiH(CH3)3 → ZnHCl + SiCl(CH3)3", "ωB97M-V": 74.5, "PW6B95-D3(BJ)": 72.0, "PBE0-D3(BJ)": 66.6, "r²SCAN-D4": 64.3}, {"member": "ZrCl4 + SiH(CH3)3 → ZrHCl3 + SiCl(CH3)3", "ωB97M-V": 89.1, "PW6B95-D3(BJ)": 84.3, "PBE0-D3(BJ)": 81.3, "r²SCAN-D4": 88.6}], "agreement": {"margin": 4.0, "all methods": {"on_each_member's_sign": {"agree": 40, "disagree": 0, "too_close_to_tell": 1}, "on_each_pair's_order": {"agree": 724, "disagree": 14, "too_close_to_tell": 82}}, "PBE0-D3(BJ) against ωB97M-V": {"on_each_member's_sign": {"agree": 40, "disagree": 0, "too_close_to_tell": 1}, "on_each_pair's_order": {"agree": 764, "disagree": 0, "too_close_to_tell": 56}, "mean_difference": -5.56, "mean_absolute_difference_as_percent_of_the_mean_size": 9.5, "mean_absolute_difference_in_changes_between_members_as_percent_of_their_mean_size": 8.1}, "r²SCAN-D4 against ωB97M-V": {"on_each_member's_sign": {"agree": 40, "disagree": 0, "too_close_to_tell": 1}, "on_each_pair's_order": {"agree": 737, "disagree": 10, "too_close_to_tell": 73}, "mean_difference": -1.52, "mean_absolute_difference_as_percent_of_the_mean_size": 10.9, "mean_absolute_difference_in_changes_between_members_as_percent_of_their_mean_size": 17.2}, "PW6B95-D3(BJ) against ωB97M-V": {"on_each_member's_sign": {"agree": 39, "disagree": 0, "too_close_to_tell": 1}, "on_each_pair's_order": {"agree": 727, "disagree": 1, "too_close_to_tell": 52}, "mean_difference": -1.61, "mean_absolute_difference_as_percent_of_the_mean_size": 5.8, "mean_absolute_difference_in_changes_between_members_as_percent_of_their_mean_size": 7.6}}}]}